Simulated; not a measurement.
{"property": "local vibrational modes of a defect", "host": "bixbyite Sc₂O₃", "formula": "Sc2O3", "defect": "N on a site of O paired with N on a site of O", "symbol": "N_O–N_O", "charge": "+2", "space_group_of_the_host": "Ia-3", "series": ["Local modes of N on a site of O paired with another defect, in bixbyite Sc₂O₃", "Local modes of N_O–N_O in bixbyite Sc₂O₃, by charge", "Local modes of N_O–N_O(+2) across hosts"], "method": "Every value is calculated by DFT, and not measured, in the plane-wave PAW program VASP 6.6.1, and is in the meta-GGA r²SCAN unless it's under another method's name. The cell has 80 sites, on the lattice of r²SCAN in our DFT code, with one mean-value k-point, a cutoff of 500 eV and the PAW files N_GW_new, O_GW_new and Sc_sv_GW. Its charge has a uniform background, and its forces no correction for that. Each run began with a rough one in PBEsol, from neutral atoms, whose mismatch in charge can set off a BRMIX warning there. The form and spin that it starts from were the lowest at this charge in HSE06, in a search of many sites, shapes and spins in our DFT code, on an earlier build, in which this charge is stable for some Fermi levels. That leaves out states whose carrier spreads into the host's bands. Such a search misses a lower form in about 4% of cases. r²SCAN relaxed that start, and moved each light atom (N#2 and N#1) by ±0.02 Å along three axes. The other force constants began as the perfect supercell's in r²SCAN, with guessed springs for new bonds. Those that a local mode needs were then calculated, by further moves along it, until at least 95% of it lay along calculated moves. That analysis is by our own code. To compare methods, the screened hybrid HSE06 and the GGAs PBEsol and RPBE were each set to relax the defect in that cell, and to move it there along the highest of those modes, up to three (only the highest of a degenerate set), allowing for a small change in their shape. All keep that one lattice. Each method's own would change its values. There is no dispersion term, spin–orbit coupling, temperature or zero-point expansion of the lattice.", "lab_check": "For modes of heavier atoms, r²SCAN passed a check against 45 measured lines in semiconductors, with none in an oxide. It found no mode for one. Its harmonic values of the rest were 2.0% off on average and 9% at worst, and its changes between defects in one host were 8% off, with the right sign in 269 of the 270 that were over 3%. HSE06 was about 2% off, and PBEsol and RPBE 3 to 4% too low. Over both H and heavier atoms, 45 isotope shifts were 4.6% off. Most of the measured lines were read in abstracts, reviews and tables, and no mode in a gap of the host's bands was among them.", "known_error": "In 95 defects in oxides, nitrides and other crystals with wide gaps, a cell of about twice this size changed local modes by 0.5% on average and 2.6% at most, but for one that relaxed otherwise. A 2×2×2 k-mesh changed those of about 120 defects by 0.2% on average and 3% at most. Harder PAW files at 950 eV changed 115 defects' modes by 0.5% on average and 7% at most. Moving every atom changed three defects' by at most 0.2%. A mode near a band's edge can count as local in one cell and not in another, and one can be missed if it's weakly localised, above all in a gap, or if it lies mostly on a displaced neighbour. Under 1,000 cm⁻¹ HSE06's values, which come from its forces, are now and then rough. ", "definitions": "A local mode here lies outside the perfect crystal's phonon bands (over 1% above their top, or in a gap and 2.5% clear of them), and has at least 30% of its kinetic energy on the light atoms and their neighbours. The defect's other atoms may have modes of their own, which are given apart, and only where they were calculated and lie over 2% above the bands. The point group is that of the atoms within about 3 Å of the defect, to 0.05 Å. Modes that it makes degenerate are given as one, at their mean, since the cell's shape and its k-points can split them, and can lower the point group too. Wavenumbers are harmonic unless they're called anharmonic, and are for each element's commonest isotope. Whether a mode shows in infrared absorption or Raman scattering isn't calculated. A light atom's force constants and own wavenumbers are with every other atom held, along its three principal axes, and aren't lines of a spectrum. Its quartiles are those of the wavenumbers among which its kinetic energy along that axis is shared once all atoms move. Inside the host's bands these are rough, since they rest mostly on the perfect crystal's force constants, and are no sharp lines. A small v is a vacancy.", "structure_in_r²SCAN": {"shape": "One N lies 0.83 Å from a 4-fold site of O, with 1 N at 1.27 Å, 3 Sc at 2.18 to 2.42 Å and 1 O at 2.74 Å. One N lies 0.83 Å from a 4-fold site of O, with 1 N at 1.27 Å, 3 Sc at 2.18 to 2.42 Å and 1 O at 2.74 Å. Those two atoms are 1.27 Å apart.", "point_group": "C2", "atoms_Å": {"N#1": "0.000 0.000 0.000", "N#2": "-0.842 -0.948 0.000", "Sc#3": "-0.421 -0.473 -2.088", "Sc#4": "-0.356 -3.002 1.127", "Sc#5": "-0.486 2.055 1.126", "Sc#6": "-2.965 -0.742 1.144", "Sc#7": "2.123 -0.205 1.143"}, "largest_force_left_eV/Å": 0.009}, "electrons_in_r²SCAN": {"net_spin_μB": 2, "moments_in_the_atoms'_spheres_μB": {"N#1": 0.57, "N#2": 0.57, "Sc#3": 0.07}, "least_gap_within_one_spin_at_the_k_point_eV": 2.85, "energies_of_other_net_spins_above_it_unrelaxed_eV": {"0 μB, with every electron paired (opposed spins weren't tried, and may lie lower)": 0.71, "4 μB": 4.75}}, "top_of_the_host's_phonon_bands_in_r²SCAN": "703 cm⁻¹, from the force constants of a perfect cell of 160 sites. Those lack the long-range field of the longest longitudinal optical waves, which may lie higher, or in a gap. Without that field a gap among the optical bands can also close, and a mode in it then isn't listed.", "local_modes": [{"r²SCAN_wavenumber_cm⁻¹": 1462, "degeneracy": 1, "lies": "108% above the host's phonon bands", "motion": "It mainly stretches N#1–N#2.", "shares_of_its_kinetic_energy": {"N#1": 0.5, "N#2": 0.5}, "moves_for_a_longest_of_1": {"N#1": "0.66 0.75 0.03", "N#2": "-0.66 -0.75 0.03"}, "changes_of_bonds_with_those_moves": {"N#1–N#2": 2.0, "N#2–Sc#3": 0.33, "N#2–Sc#4": -0.53, "N#2–Sc#6": -0.53, "N#1–Sc#3": 0.33, "N#1–Sc#5": -0.53, "N#1–Sc#7": -0.53}, "direction_of_N#2's_move": "4° from a ⟨110⟩ direction", "isotopes_in_r²SCAN": [{"change": "¹⁵N in place of ¹⁴N at N#2 and N#1", "wavenumber_cm⁻¹": 1413, "shift_cm⁻¹": -49.4}], "by_method_cm⁻¹": {"r²SCAN": 1462, "HSE06": 1537, "PBEsol": 1455, "RPBE": 1435}, "methods'_range_as_%_of_their_mean": 7.0}], "light_atoms_in_r²SCAN": [{"atom": "N#2", "neighbours_Å": {"N#1": 1.268, "Sc#3": 2.183, "Sc#4": 2.393, "Sc#6": 2.42}, "principal_axes": [{"axis": "-0.66 -0.75 0.06", "force_constant_eV/Å²": 56.4, "own_wavenumber_cm⁻¹": 1047, "quartiles_cm⁻¹": [190, 690, 1460]}, {"axis": "0.02 0.06 1.00", "force_constant_eV/Å²": 9.9, "own_wavenumber_cm⁻¹": 438, "quartiles_cm⁻¹": [400, 460, 490]}, {"axis": "-0.75 0.66 -0.02", "force_constant_eV/Å²": 3.75, "own_wavenumber_cm⁻¹": 270, "quartiles_cm⁻¹": [240, 270, 280]}]}, {"atom": "N#1", "neighbours_Å": {"N#2": 1.268, "Sc#3": 2.183, "Sc#5": 2.394, "Sc#7": 2.42}, "principal_axes": [{"axis": "-0.66 -0.75 -0.06", "force_constant_eV/Å²": 56.5, "own_wavenumber_cm⁻¹": 1047, "quartiles_cm⁻¹": [190, 690, 1460]}, {"axis": "-0.02 -0.06 1.00", "force_constant_eV/Å²": 9.89, "own_wavenumber_cm⁻¹": 438, "quartiles_cm⁻¹": [400, 460, 490]}, {"axis": "-0.75 0.66 0.02", "force_constant_eV/Å²": 3.75, "own_wavenumber_cm⁻¹": 270, "quartiles_cm⁻¹": [240, 270, 280]}]}], "bonds_by_method_Å": {"N#1–N#2": {"r²SCAN": 1.268, "HSE06": 1.26, "PBEsol": 1.268, "RPBE": 1.275}}, "host_crystal": {"primitive_cell_Å": ["4.9169 4.9169 4.9169", "4.9169 -4.9169 -4.9169", "-4.9169 4.9169 -4.9169"], "supercell_matrices": {"80 sites": [[1, 0, 1], [0, 1, 1], [-1, -1, 0]]}}, "run_times": ["r²SCAN relaxation, force constants and local modes, in VASP, in the small cell (80 atoms): 1,992 s on 16 vCPUs (AMD EPYC).", "HSE06 relaxation and displacements, in VASP, in the small cell (80 atoms): 4,631 s on 32 vCPUs (AMD EPYC).", "PBEsol relaxation and displacements, in VASP, in the small cell (80 atoms): 820 s on 16 vCPUs (Intel Xeon).", "RPBE relaxation and displacements, in VASP, in the small cell (80 atoms): 1,232 s on 16 vCPUs (AMD EPYC).", "r²SCAN single point at another spin, in VASP, in the small cell, 2 runs (80 atoms): 123 to 295 s each on 16 vCPUs (AMD EPYC, Intel Xeon)."]}